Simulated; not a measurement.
{"property": "nucleation of a metal on a surface: a small cluster, flat against heaped", "metal": "Mo", "atoms": 2, "substrate": "bare Si₀.₅Ge₀.₅(100), with buckled dimers (p(2×2))", "series": ["Mo clusters on bare Si₀.₅Ge₀.₅(100), with buckled dimers (p(2×2)), by the number of atoms", "Clusters of 2 atoms on bare Si₀.₅Ge₀.₅(100), with buckled dimers (p(2×2)), by the metal", "Clusters of 2 Mo atoms, by the substrate"], "slab": "The slab was cut from the bulk crystal, with 7 atomic layers and an H-capped back. The lowest 2 layers and their H are held. Its cell has 72 atoms. The alloy is one random arrangement, with each layer half Ge and every dimer Si–Ge, whereas Ge gathers at a real face.", "method": "Plane-wave PAW DFT, with a dipole correction, a 2×2 k-mesh shifted off Γ and 0.03 eV of Gaussian smearing, from which the energies are extrapolated to none. r²SCAN+rVV10 (cutoff 510 eV) chose the structures. PBEsol (510 eV) and rev-vdW-DF2 (510 eV) relaxed those again wherever they give a value, with no wider search. All are on r²SCAN+rVV10's lattice. HSE06+D3(BJ) (510 eV) gives single points on r²SCAN+rVV10's structures. In the DFT code each final energy had a search for lower electronic states with collinear spins, which doesn't try every magnetic order. There is no spin–orbit, zero-point or thermal term, and no vibrations were calculated. The free atom is in each method's lowest state, which needn't be the real atom's.", "search": "The learned potentials PET-MAD-S v1.6.0 and PET-OMat-S v1.0.0 (with D3) and a third one relaxed 406 random, grown and altered starts, some of them as deep as the lone adatom, and any that split or came within 4.3 Å of its periodic image was dropped. r²SCAN+rVV10 at 450 eV on a 1×1 k-mesh shifted off Γ began to relax 23 of their low structures, and went on with 6, of which 5 had the full settings. A potential also chose some of the relaxations' steps, but every structure here ends on DFT's own forces (at most 0.06 eV/Å, or 0.08 in the other relaxed methods).", "definitions": "A cluster is heaped if an atom sits on top of others, or stands over 1.2 Å above one and clearly further from the slab, so an upright one counts. Any other is called flat, and can be tilted, puckered or even three-dimensional. Either may be a saddle. One under which a bond of the slab has parted counts apart, as reacted. Reactions, alloying and defects weren't searched for. But for their difference, the energies are of the lower of flat and heaped, and a positive binding is a gain.", "known_errors": "This method missed our own marks against measurements. In r²SCAN+rVV10, dimers' binding on metals had a median error of 47% (0.09 eV; always guessing the measured median gives 34%), too strong in 6 of 14, with the right sign in 10 of 11 changes over 0.1 eV. Lone atoms' binding, nearly all on metals, had a median error of 26% (0.53 eV; always guessing the measured median gives 15%), too strong in 21 of 26, with the right sign in 48 of 62 changes over 0.1 eV. Whether the flat cluster of six is the lower gave the observed wetting in 50 of 59 pairs, and wrongly said 'wets' in 9 and 'does not wet' in 0, while guessing that metals alone are wetted gets 50. No nitride, silica or passivated face was among these. A search of twice the effort from another seed, on 25 random pairs of this sort, ended over 0.1 eV lower for 8 of 129 structures and as much higher for 1 (by at most 1.2 eV, or 11% of that one's binding against free atoms). It found 6 forms that the first hadn't, and missed 3. With a denser mesh (and a metal one layer thicker) or a wider sheet, the binding per atom of 12 clusters of four against free atoms moved by at most 0.09 eV (2%). Heaped less flat moved by at most 0.11 eV (10% of its mean size), but for one case whose new search missed the lowest heap, by 2.0 eV.", "doubts": ["Some of these results are doubtful; see the notes after them."], "energies_eV": {"heaped less flat, for the whole cluster (positive if flat is lower)": {"r²SCAN+rVV10": 1.06, "PBEsol": 1.22, "rev-vdW-DF2": 1.05, "HSE06+D3(BJ)": 0.86}, "binding per atom, against lone adatoms": {"r²SCAN+rVV10": 0.48, "rev-vdW-DF2": 0.52, "HSE06+D3(BJ)": 0.62}, "binding of the last atom, against a lone adatom": {"r²SCAN+rVV10": 0.95, "rev-vdW-DF2": 1.05, "HSE06+D3(BJ)": 1.25}, "energy per atom over the bulk metal": {"r²SCAN+rVV10": 1.66, "PBEsol": 1.71, "rev-vdW-DF2": 1.75}, "binding per atom, against free atoms": {"r²SCAN+rVV10": 4.33, "PBEsol": 5.41, "rev-vdW-DF2": 5.01, "HSE06+D3(BJ)": 4.21}}, "agreement_on_the_sign": {"heaped less flat, for the whole cluster (positive if flat is lower)": "all 4 methods agree", "binding per atom, against lone adatoms": "all 3 methods agree"}, "reacted_over_the_lowest_intact_in_r²SCAN+rVV10_eV": -0.73, "structures_in_r²SCAN+rVV10": {"surface_cell_ang": [[11.07, 0.0], [0.0, 11.07]], "flat": {"shape": "a line", "raised_atoms": 0, "distances_between_neighbours_ang": [2.23], "each_atom's_nearest_in_the_slab_ang": ["Si 2.53, Si 2.54, Si 2.59, Si 2.60, Ge 2.64", "Si 2.54, Ge 2.63, Si 2.71, Si 2.73"], "heights_over_the_clean_slab's_highest_atom_but_H_ang": [-0.64, -0.37], "largest_move_of_a_slab_atom_but_H_ang": 0.79, "bader_charge_e": 0.94, "atoms'_Hirshfeld_moments_muB": [-0.1, 1.1], "moment_of_the_cell_muB": 2.0, "highest_filled_and_lowest_empty_level_on_the_mesh_from_the_vacuum_eV": [-5.06, -4.71], "binding_within_the_cluster_lifted_off_and_frozen_eV": 2.29, "binding_of_that_frozen_cluster_to_the_slab_eV": 6.37, "distance_to_its_periodic_image_ang": 9.6, "atoms_from_its_middle_ang": ["Mo 0.77 0.79 -0.14", "Mo -0.77 -0.79 0.14"], "nearest_slab_atoms_ang": ["Si -0.32 3.07 0.15", "Si 0.42 -3.04 0.21", "Si -1.41 1.44 -1.30", "Si 0.21 0.13 -2.58", "Si 1.47 -1.44 -1.26", "Ge -3.09 0.44 0.30", "Ge 3.16 -0.26 0.28"]}, "heaped": {"shape": "a line", "raised_atoms": 1, "distances_between_neighbours_ang": [2.15], "each_atom's_nearest_in_the_slab_ang": ["Si 2.60, Ge 2.74", "Si 2.63, Si 2.69, Ge 2.74, Si 2.81, Si 2.83, Ge 2.84"], "heights_over_the_clean_slab's_highest_atom_but_H_ang": [0.83, -1.31], "largest_move_of_a_slab_atom_but_H_ang": 0.92, "bader_charge_e": 0.91, "atoms'_Hirshfeld_moments_muB": [2.1, -0.8], "moment_of_the_cell_muB": 0.0, "highest_filled_and_lowest_empty_level_on_the_mesh_from_the_vacuum_eV": [-4.69, -4.15], "binding_within_the_cluster_lifted_off_and_frozen_eV": 2.44, "binding_of_that_frozen_cluster_to_the_slab_eV": 5.15, "distance_to_its_periodic_image_ang": 11.1, "atoms_from_its_middle_ang": ["Mo 0.05 0.04 1.07", "Mo -0.05 -0.04 -1.07"], "nearest_slab_atoms_ang": ["Si 1.69 -1.72 0.11", "Si 1.41 1.37 -2.74", "Ge -1.85 1.84 0.23", "Ge -1.55 -1.58 -2.77", "Si -0.15 2.74 -1.44", "Si 2.76 -0.11 -1.39", "Ge -2.87 0.04 -1.33", "Ge -0.03 -2.91 -1.26", "Ge -0.04 -0.08 -4.13"]}, "reacted": {"shape": "a line", "distances_between_neighbours_ang": [2.38], "each_atom's_nearest_in_the_slab_ang": ["Ge 2.43, Si 2.48, Si 2.55, Si 2.65", "Si 2.46, Si 2.50, Si 2.53, Si 2.66, Ge 2.71, Ge 2.80"], "heights_over_the_clean_slab's_highest_atom_but_H_ang": [0.27, -1.61], "slab_bonds_parted": {"Ge–Si": 2}, "largest_move_of_a_slab_atom_but_H_ang": 1.09, "bader_charge_e": 0.75, "atoms'_Hirshfeld_moments_muB": [0.0, 0.0], "moment_of_the_cell_muB": 0.0, "highest_filled_and_lowest_empty_level_on_the_mesh_from_the_vacuum_eV": [-5.05, -4.39], "distance_to_its_periodic_image_ang": 10.1, "atoms_from_its_middle_ang": ["Mo -0.61 -0.41 0.94", "Mo 0.61 0.41 -0.94"], "nearest_slab_atoms_ang": ["Ge -0.44 2.01 1.10", "Si 1.95 -1.00 0.57", "Si -2.73 -1.48 0.26", "Si -0.40 -1.16 -2.62", "Si -1.90 0.10 -1.20", "Si 0.79 3.05 -0.75", "Ge 2.42 1.85 -2.34", "Ge -0.76 -3.21 0.66", "Ge 0.93 -2.50 -1.07", "Ge 0.97 0.39 -3.87", "Ge 3.60 0.34 -0.66"]}}, "states_in_HSE06+D3(BJ)": {"flat": {"moment_of_the_cell_muB": 2.0, "highest_filled_and_lowest_empty_level_on_the_mesh_from_the_vacuum_eV": [-5.11, -4.56]}, "heaped": {"moment_of_the_cell_muB": 0.0, "highest_filled_and_lowest_empty_level_on_the_mesh_from_the_vacuum_eV": [-4.77, -3.95]}, "clean slab": {"band_edges_from_the_vacuum_on_a_2x2_mesh_through_Gamma_eV": [-5.41, -4.6]}, "D3's_part_of_heaped_less_flat_which_can_jump_with_coordination_eV": 0.19}, "lone_adatom": {"binding_against_the_free_atom_eV": {"r²SCAN+rVV10": 3.85, "rev-vdW-DF2": 4.48, "HSE06+D3(BJ)": 3.58}, "in_r²SCAN+rVV10": {"each_atom's_nearest_in_the_slab_ang": ["Si 2.41, Si 2.41, Ge 2.42, Ge 2.46, Si 2.51, Ge 2.60"], "heights_over_the_clean_slab's_highest_atom_but_H_ang": [-0.15], "largest_move_of_a_slab_atom_but_H_ang": 0.59, "bader_charge_e": 0.41, "atoms'_Hirshfeld_moments_muB": [1.0], "moment_of_the_cell_muB": 2.0, "highest_filled_and_lowest_empty_level_on_the_mesh_from_the_vacuum_eV": [-5.01, -4.46]}}, "free_atom's_unpaired_electrons": {"r²SCAN+rVV10": 6.0, "PBEsol": 6.0, "rev-vdW-DF2": 6.0, "HSE06+D3(BJ)": 6.0}, "bulk_metal_cohesive_energy_eV": {"r²SCAN+rVV10": 5.99, "PBEsol": 7.12, "rev-vdW-DF2": 6.76}, "clean_slab_in_r²SCAN+rVV10": {"band_edges_from_the_vacuum_on_a_2x2_mesh_through_Gamma_eV": [-5.27, -4.82]}, "notes_on_the_results": {"doubts": ["Under the lone adatom, a slab atom over 4.5 Å away moved by 0.5 Å, so its energy may include a change of the surface itself.", "An atom of the flat cluster lies 0.6 Å below the slab's highest atom but H, and so in the surface or a hollow of it.", "Under the heaped cluster, a slab atom over 4.5 Å away moved by 0.5 Å, so its energy may include a change of the surface itself.", "An atom of the heaped cluster lies 1.3 Å below the slab's highest atom but H, and so in the surface or a hollow of it.", "With 1 and 2 Mo a reacted structure lies lower in r²SCAN+rVV10, so the intact ones that the energies use are only metastable.", "The program questioned the state or energy of the lone adatom in HSE06+D3(BJ) (dispersion_reference_change), the heaped cluster in HSE06+D3(BJ) (dispersion_reference_change) and the clean slab in HSE06+D3(BJ) (dispersion_reference_change)."]}, "run_times": ["relaxations with a learned potential, and not DFT, 6 runs (73 to 74 atoms): 1 to 11 s each on one shared H100.", "search for a cluster's structures on the learned potential PET-MAD-S v1.6.0, 2 runs (73 to 74 atoms): 163 to 458 s each on 8 vCPUs (AMD EPYC, Intel Xeon).", "search for a cluster's structures on the learned potential PET-OMat-S v1.0.0, 2 runs (73 to 74 atoms): 234 to 502 s each on 8 vCPUs (Intel Xeon).", "r²SCAN+rVV10 points of a first look at a cluster, in the DFT code, 16 runs (73 to 74 atoms): 121 to 697 s each on 8 vCPUs (AMD EPYC, AMD EPYC 9755, Intel Xeon).", "r²SCAN+rVV10 points of a first look at a cluster (first steps chosen on PET-MAD-S v1.6.0, corrected to them), in the DFT code, 6 runs (73 to 74 atoms): 155 to 938 s each on 8 vCPUs (AMD EPYC, Intel Xeon).", "r²SCAN+rVV10 points of a first look at a cluster (first steps chosen on PET-OMat-S v1.0.0, corrected to them), in the DFT code, 7 runs (73 to 74 atoms): 314 to 598 s each on 8 vCPUs (AMD EPYC, AMD EPYC 9755, Intel Xeon).", "r²SCAN+rVV10 points that relax a cluster (first steps chosen on PET-MAD-S v1.6.0, corrected to them), in the DFT code, 2 runs (74 atoms): 65 to 118 s each on 8 vCPUs (AMD EPYC, Intel Xeon).", "r²SCAN+rVV10 points that relax a cluster (first steps chosen on PET-OMat-S v1.0.0, corrected to them), in the DFT code, 2 runs (73 to 74 atoms): 157 to 341 s each on 8 vCPUs (AMD EPYC 9755, Intel Xeon).", "r²SCAN+rVV10 points that relax a cluster, in the DFT code, 5 runs (73 to 74 atoms): 106 to 408 s each on 8 vCPUs (AMD EPYC, AMD EPYC 9755).", "r²SCAN+rVV10 points that relax a cluster, with the search for lower states (first steps chosen on PET-MAD-S v1.6.0, corrected to them), in the DFT code, 2 runs (74 atoms): 303 to 1,272 s each on 16 vCPUs (AMD EPYC, Intel Xeon).", "r²SCAN+rVV10 points that relax a cluster, with the search for lower states (first steps chosen on PET-OMat-S v1.0.0, corrected to them), in the DFT code, 2 runs (73 to 74 atoms): 219 to 599 s each on 16 vCPUs (AMD EPYC).", "r²SCAN+rVV10 points that relax a cluster, with the search for lower states, in the DFT code, 4 runs (73 to 74 atoms): 186 to 512 s each on 16 vCPUs (AMD EPYC, Intel Xeon).", "search for a cluster's structures at the lone adatom's depth, on the learned potential PET-MAD-S v1.6.0, 2 runs (74 atoms): 65 to 138 s each on 16 vCPUs (AMD EPYC, Intel Xeon).", "search for a cluster's structures at the lone adatom's depth, on the learned potential PET-OMat-S v1.0.0, 2 runs (74 atoms): 83 to 112 s each on 16 vCPUs (AMD EPYC).", "r²SCAN+rVV10 points of a first look at a cluster (first steps chosen on PET-MAD-S v1.6.0, corrected to them), in the DFT code (74 atoms): 23 s on one H100.", "r²SCAN+rVV10 points of a first look at a cluster (first steps chosen on PET-OMat-S v1.0.0, corrected to them), in the DFT code (74 atoms): 27 s on one H100.", "PBEsol points that relax a cluster, with the search for lower states (first steps chosen on PET-MAD-S v1.6.0, corrected to them), in the DFT code (74 atoms): 359 s on 16 vCPUs (Intel Xeon).", "rev-vdW-DF2 points that relax a cluster, with the search for lower states (first steps chosen on PET-MAD-S v1.6.0, corrected to them), in the DFT code (74 atoms): 200 s on 16 vCPUs (AMD EPYC).", "HSE06+D3(BJ) single point of a cluster on its slab, with the search for lower states, in the DFT code, 3 runs (73 to 74 atoms): 46 to 58 s each on one H100.", "r²SCAN+rVV10 single points of a cluster lifted off its slab, with the search for lower states, in the DFT code, 2 runs (2 atoms): 79 to 305 s each on 8 vCPUs (AMD EPYC 9755, Intel Xeon).", "PBEsol points that relax a cluster, with the search for lower states, in the DFT code, 3 runs (73 to 74 atoms): 126 to 654 s each on 16 vCPUs (AMD EPYC, Intel Xeon, Intel Xeon 6975P-C).", "rev-vdW-DF2 points that relax a cluster, with the search for lower states, in the DFT code, 2 runs (73 to 74 atoms): 486 to 2,131 s each on 16 vCPUs (Intel Xeon).", "r²SCAN+rVV10 relaxation of a clean slab (72 atoms): 139 s on 16 vCPUs (AMD EPYC).", "test of whether clusters break a slab's bonds, on the learned potential PET-MAD-S v1.6.0 (76 atoms): 144 s on 4 vCPUs (AMD EPYC).", "test of whether clusters break a slab's bonds, on the learned potential PET-OMat-S v1.0.0 (76 atoms): 110 s on 4 vCPUs (AMD EPYC).", "drawing of a cluster's random starts, 14 runs (73 to 78 atoms): 2 to 4 s each on 4 vCPUs (AMD EPYC, Intel Xeon).", "PBEsol relaxation of a clean slab, 2 runs (72 atoms): 73 to 174 s each on 16 vCPUs (AMD EPYC, Intel Xeon 6975P-C).", "rev-vdW-DF2 relaxation of a clean slab, 2 runs (72 atoms): 48 to 114 s each on 16 vCPUs (AMD EPYC).", "r²SCAN+rVV10 single point of a clean slab, with the search for lower states, in the DFT code (72 atoms): 345 s on 16 vCPUs (Intel Xeon).", "r²SCAN+rVV10 states of a free atom in the DFT code (1 atoms): 32 s on 8 vCPUs (AMD EPYC).", "r²SCAN+rVV10 relaxation of a bulk metal in the DFT code (1 atoms): 11 s on 8 vCPUs (AMD EPYC).", "r²SCAN+rVV10 single point of a clean slab, for its band edges, in the DFT code (72 atoms): 17 s on 32 vCPUs (Intel Xeon).", "PBEsol single point of a clean slab, with the search for lower states, in the DFT code (72 atoms): 127 s on 16 vCPUs (Intel Xeon).", "PBEsol states of a free atom in the DFT code (1 atoms): 13 s on 8 vCPUs (AMD EPYC).", "PBEsol relaxation of a bulk metal in the DFT code (1 atoms): 8 s on 8 vCPUs (AMD EPYC).", "rev-vdW-DF2 single point of a clean slab, with the search for lower states, in the DFT code (72 atoms): 107 s on 16 vCPUs (AMD EPYC).", "rev-vdW-DF2 states of a free atom in the DFT code (1 atoms): 24 s on 8 vCPUs (AMD EPYC).", "rev-vdW-DF2 relaxation of a bulk metal in the DFT code (1 atoms): 8 s on 8 vCPUs (AMD EPYC).", "HSE06+D3(BJ) single point of a clean slab, with the search for lower states, in the DFT code (72 atoms): 817 s on 32 vCPUs (Intel Xeon).", "HSE06+D3(BJ) states of a free atom in the DFT code (1 atoms): 25 s on 8 vCPUs (AMD EPYC).", "HSE06+D3(BJ) single point of a clean slab, for its band edges, in the DFT code (72 atoms): 75 s on 32 vCPUs (Intel Xeon)."]}